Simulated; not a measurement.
{"material": "P2/c InTaO₄(11-1) on P2₁/c SrNb₂O₆(011)", "family": "junctions of semiconductors and insulators", "design": {"substrate": "SrNb2O6", "film": "InTaO4", "fit": 1}, "method": "One abrupt interface between two stoichiometric slabs in vacuum, at 0 K, with the film strained to the substrate. Indices are on the axes of each space group's standard setting. Each crystal was relaxed beforehand in r²SCAN+rVV10 in VASP. The learned potential PET-MAD ranked its faces and endings, and with D3 chose the arrangement, and but for magnetic metals and some other magnets set the film's thinning and inner displacements and each slab's far face, which DFT holds as they are. r²SCAN+rVV10 in our DFT code (PAW, 480 eV, dipole correction) relaxed up to 6 Å on each side of the interface, and the same atoms of each slab alone, for up to three pairs of endings. The values are those of the pair with the highest work of separation less the cost of its two cuts, which is the potential's less what the bare slabs gain in DFT. Band edges are those of the unstrained bulk crystals in HSE06, plus any spin–orbit shift from r²SCAN in VASP, lined up by the atoms' potentials in each slab's middle, and followed to the interface along any field there.", "check_against_measurements": {"summary": "The valence offsets were compared with published measurements on 103 pairs, whatever face was measured, and the conduction offsets on 40, many of them derived from measured gaps. They were 0.91 and 0.93 eV off (root mean square). Half of the valence offsets were within 0.38 eV, but 19 missed by over 1 eV, and the worst by 3.9 eV. Sorted afterwards, those with a face that is said to be made neutral by a partly filled plane, or with a warning of a field, did no better than predicting no change, and those with a gap of over 6 eV were about 1.2 eV off. The work and the dipole are unchecked. About a fifth of the library was added after this comparison: most of its magnets, ordered alloys and semimetals, every crystal of over 24 atoms, and those with Pr, Nd or a noble gas.", "properties": {"valence offset": {"bar": "missed, with a mean error in a change of 0.92 eV, against a bar of 0.35 and 1.76 for predicting no change", "least_change_taken_as_resolved": "0.95 eV"}, "conduction offset": {"bar": "missed, with a mean error in a change of 0.70 eV, against a bar of 0.35 and 1.42 for predicting no change", "least_change_taken_as_resolved": "0.95 eV"}}}, "warnings": ["Only those faces of SrNb₂O₆ that have small cells were tried, so it may have one of lower energy.", "Nothing tests how far the two crystals would react in time, or whether this interface could be grown. Other faces, endings or oxygen contents can give very different values."], "caution": "Some of these results are doubtful; see the notes after them.", "substrate": {"formula": "SrNb2O6", "space_group": "P2_1/c", "lattice_lengths_A": [7.688, 5.586, 11.003], "face": "(011)", "cells_in_the_ending": 1, "outer_planes_before_relaxing": "Sr, SrO₂ at 0.4 Å, O₃ at 1.2 Å, Nb₂O₅ at 1.6 Å (the cut goes through a plane of Sr₂, and leaves it partly filled, with Sr)", "on_the_relaxed_bare_face": "each element's outermost atom lies at a depth of 0.0 Å for Sr, 0.0 Å for O and 1.3 Å for Nb", "hse06_gap_eV": 4.51, "r2scan_rvv10_gap_without_spin_orbit_coupling_eV": 3.51, "spin_orbit_coupling_included": true, "bare_ionisation_energy_eV": 6.23, "bare_electron_affinity_eV": 1.72}, "film": {"formula": "InTaO4", "space_group": "P2/c", "lattice_lengths_A": [4.837, 5.782, 5.162], "face": "(11-1)", "cells_in_the_ending": 1, "outer_planes_before_relaxing": "O₂, O at 0.4 Å, InTaO at 1.0 Å, InTaO at 1.3 Å", "on_the_relaxed_bare_face": "each element's outermost atom lies at a depth of 0.0 Å for O, 0.8 Å for In and 0.9 Å for Ta", "note": "The lattice lengths are the unstrained crystal's, and the bare levels the strained film's.", "hse06_gap_eV": 5.36, "r2scan_rvv10_gap_without_spin_orbit_coupling_eV": 4.31, "spin_orbit_coupling_included": true, "bare_ionisation_energy_eV": 8.61, "bare_electron_affinity_eV": 3.25}, "fit": "2 cells of InTaO₄(11-1) on 1 of SrNb₂O₆(011), with [011] along [100], in 94.9 Å² and 288 atoms; the film is strained by +3.9% and −3.9% in the plane and +0.4% along its normal", "values": {"valence_offset_eV": -0.79, "conduction_offset_eV": 0.05, "work_of_separation_J_per_m2": 0.87, "shortest_distance_across_A": 2.13, "interface_dipole_eV": 1.59, "alignment": "between types I and II, as the two conduction edges are nearly level"}, "standard_errors": {}, "definitions": {"valence_offset_eV": "The film's valence edge less the substrate's.", "conduction_offset_eV": "The film's conduction edge less the substrate's.", "work_of_separation_J_per_m2": "The energy to part the interface into two relaxed slabs, with the film still strained.", "shortest_distance_across_A": "The shortest distance between an atom of the substrate and one of the film.", "interface_dipole_eV": "How far joining raises the film's levels against the substrate's, from where a common vacuum level puts them."}, "search": ["the learned potential PET-MAD, with D3's dispersion, relaxed 32 placings of 2 pairs of endings, and has a work of separation of 0.89 J/m² for this one", "SrNb₂O₆ ends, before relaxing and in one cell of its face, in Sr, SrO₂ at 0.4 Å, O₃ at 1.2 Å, Nb₂O₅ at 1.6 Å (the cut goes through a plane of Sr₂, and leaves it partly filled, with Sr)", "InTaO₄ ends, before relaxing and in one cell of its face, in O₂, O at 0.4 Å, InTaO at 1.0 Å, InTaO at 1.3 Å"], "other_endings": ["in the same DFT with SrNb₂O₆ ending in another arrangement of the same planes, which ranks 0.06 J/m² behind: valence offset −0.86 eV, conduction offset −0.01 eV, dipole +1.37 eV and work of separation 0.76 J/m², with a bare ionisation energy of 6.38 eV for SrNb₂O₆ and In–O nearest across (its joined cell's furthest atom, of O, moved 0.59 Å)"], "bonding": "shortest distance across 2.13 Å (In–O, the film's atom first); contacts within 1.17 times their covalent radii and 0.7 Å of both atoms' shortest: In–O 2.1 per nm² at 2.13–2.15 Å, O–Sr 4.2 per nm² at 2.47–2.58 Å, O–Nb 1.1 per nm² at 2.52 Å", "structure": {"cell_A": [[7.688, 0.0, 0.0], [0.068, 12.339, 0.0], [0.0, 0.0, 51.2]], "symbols": "Sr O Sr O O O O O O O Nb Nb O O Nb O Nb O O Nb O Nb O O Nb Nb O O O O O O O Sr O Sr Sr O Sr O O O O O O O Nb Nb O O Nb O Nb O O Nb O Nb O O Nb Nb O O O O O O O Sr O Sr Sr O Sr O O O O O O O Nb Nb O O Nb O Nb O O Nb O Nb O O Nb Nb O O O O O O O Sr O Sr Sr O Sr O O O O O O O Nb Nb O O Nb O Nb O O Nb O Nb O O Nb Nb O O O O O O O Sr O Sr O O O Ta In O O In Ta O O O O O O Ta In O O In Ta O O O O O O Ta In O O In Ta O O O O O O Ta In O O In Ta O O O O O O Ta In O O In Ta O O O O O O Ta In O O In Ta O O O O O O Ta In O O In Ta O O O O O O Ta In O O In Ta O O O O O O Ta In O O In Ta O O O O O O Ta In O O In Ta O O O O O O Ta In O O In Ta O O O O O O Ta In O O In Ta O O O", "substrate_atoms": 144, "positions_from_the_learned_potential_A": [[5.85, 2.68, 6.56], [3.55, 5.99, 6.61], [2.01, 7.87, 6.81], [0.46, 6.0, 6.62], [2.01, 10.56, 7.15], [3.73, 3.17, 7.48], [0.28, 3.16, 7.48], [4.09, 8.85, 7.78], [7.63, 8.85, 7.77], [5.85, 4.81, 7.86], [3.85, 10.94, 7.89], [0.13, 10.93, 7.88], [0.28, 0.42, 7.86], [3.63, 0.42, 7.88], [0.15, 4.99, 8.05], [5.85, 11.01, 7.59], [3.85, 4.99, 8.04], [5.82, 1.79, 8.71], [2.0, 5.1, 8.78], [3.98, 2.01, 9.26], [2.0, 8.2, 9.37], [0.13, 2.01, 9.27], [4.33, 6.47, 9.49], [7.38, 6.47, 9.5], [0.08, 8.27, 9.59], [4.06, 8.28, 9.6], [2.0, 2.02, 9.58], [0.32, 10.61, 9.67], [3.69, 10.61, 9.68], [7.53, 3.7, 10.0], [4.15, 3.71, 10.01], [5.86, 8.84, 10.01], [7.38, 0.97, 10.83], [5.86, 11.29, 10.9], [4.26, 0.98, 10.85], [5.85, 5.15, 11.17], [1.99, 4.25, 11.2], [3.56, 8.54, 11.56], [2.01, 10.64, 11.6], [0.42, 8.55, 11.57], [1.95, 0.75, 12.33], [3.65, 5.72, 12.46], [0.33, 5.72, 12.47], [4.2, 11.38, 12.72], [7.53, 11.38, 12.73], [5.83, 7.37, 12.79], [3.71, 1.16, 12.8], [7.64, 1.19, 12.83], [0.43, 3.02, 12.92], [3.5, 3.03, 12.95], [7.68, 7.5, 13.1], [5.8, 1.37, 13.12], [3.75, 7.51, 13.14], [5.84, 4.39, 13.62], [1.98, 7.64, 13.75], [4.08, 4.53, 14.23], [2.03, 10.66, 14.25], [0.15, 4.53, 14.27], [4.32, 9.01, 14.42], [7.39, 9.01, 14.45], [0.18, 10.84, 14.54], [4.11, 10.87, 14.57], [1.99, 4.66, 14.58], [0.3, 0.66, 14.64], [3.62, 0.66, 14.65], [7.49, 6.31, 14.9], [4.17, 6.32, 14.91], [5.88, 11.28, 15.04], [7.36, 3.52, 15.8], [5.8, 1.4, 15.81], [4.29, 3.55, 15.82], [5.84, 7.75, 16.16], [1.99, 6.81, 16.19], [3.54, 11.02, 16.53], [1.95, 0.82, 16.54], [0.46, 11.04, 16.55], [1.95, 3.28, 17.31], [3.65, 8.24, 17.44], [0.33, 8.25, 17.45], [4.14, 1.57, 17.7], [7.46, 1.57, 17.71], [5.83, 9.9, 17.77], [3.71, 3.69, 17.78], [7.64, 3.72, 17.81], [0.43, 5.55, 17.9], [3.5, 5.56, 17.93], [7.68, 10.03, 18.08], [5.8, 3.9, 18.1], [3.75, 10.04, 18.13], [5.84, 6.92, 18.6], [1.98, 10.17, 18.73], [4.08, 7.06, 19.21], [1.96, 0.85, 19.23], [0.15, 7.06, 19.25], [4.32, 11.53, 19.4], [7.39, 11.54, 19.43], [0.11, 1.03, 19.52], [4.04, 1.06, 19.55], [1.99, 7.19, 19.56], [0.3, 3.19, 19.63], [3.62, 3.19, 19.63], [7.49, 8.84, 19.89], [4.17, 8.85, 19.89], [5.81, 1.47, 20.02], [7.41, 6.01, 20.77], [5.85, 3.92, 20.77], [4.27, 6.01, 20.76], [5.83, 10.23, 21.18], [1.93, 9.39, 21.29], [3.5, 1.24, 21.47], [1.95, 3.26, 21.5], [0.32, 1.27, 21.51], [1.97, 5.78, 22.31], [3.73, 10.79, 22.37], [0.16, 10.84, 22.46], [4.17, 3.95, 22.61], [7.56, 3.99, 22.79], [5.74, 0.25, 22.78], [3.79, 6.29, 22.71], [0.07, 6.3, 22.77], [0.27, 8.1, 22.96], [3.59, 8.11, 22.84], [7.63, 0.26, 23.09], [5.82, 6.3, 22.93], [3.81, 0.2, 23.06], [5.78, 9.38, 23.97], [1.91, 0.42, 23.41], [3.83, 9.65, 24.34], [2.09, 3.51, 24.7], [7.69, 9.74, 24.5], [4.1, 1.78, 24.45], [7.57, 1.85, 24.51], [0.09, 3.73, 24.61], [4.08, 3.66, 24.4], [1.88, 9.69, 24.21], [0.25, 5.77, 24.61], [3.74, 5.69, 24.52], [7.62, 11.54, 24.93], [3.94, 11.44, 24.84], [5.83, 3.98, 25.15], [7.49, 8.88, 26.16], [5.78, 6.95, 25.43], [3.72, 8.48, 25.74], [1.99, 1.0, 25.67], [1.29, 10.74, 44.64], [7.6, 0.77, 44.6], [0.22, 3.94, 44.4], [3.44, 5.36, 43.68], [1.24, 2.17, 43.85], [2.87, 0.58, 43.86], [2.99, 3.38, 43.78], [4.45, 1.81, 43.3], [2.76, 10.98, 43.53], [1.8, 6.11, 42.94], [6.03, 2.95, 42.62], [0.86, 11.68, 42.31], [0.98, 2.27, 41.72], [7.29, 4.76, 41.59], [3.77, 1.66, 41.26], [6.8, 2.94, 40.76], [1.08, 5.96, 40.78], [2.6, 4.36, 40.66], [6.57, 1.06, 40.48], [0.47, 11.79, 40.27], [2.34, 2.5, 40.35], [1.57, 9.92, 39.81], [1.92, 0.64, 39.55], [0.51, 3.15, 39.4], [0.76, 6.09, 38.66], [3.16, 2.44, 38.5], [3.58, 5.49, 38.23], [2.71, 0.56, 37.7], [4.66, 3.62, 37.7], [6.18, 2.0, 37.58], [2.56, 11.03, 37.42], [0.2, 3.24, 37.3], [2.16, 6.3, 37.3], [1.28, 1.37, 36.77], [1.7, 4.42, 36.5], [4.11, 0.77, 36.35], [4.35, 3.7, 35.61], [2.94, 6.22, 35.45], [7.17, 3.11, 35.18], [2.49, 4.34, 34.65], [0.57, 1.24, 34.65], [2.15, 11.96, 34.53], [2.28, 2.47, 34.37], [3.8, 0.86, 34.25], [1.94, 10.09, 34.25], [1.07, 5.16, 33.72], [1.48, 8.21, 33.45], [3.89, 4.56, 33.3], [0.25, 1.32, 32.56], [6.55, 3.84, 32.42], [3.1, 0.76, 32.16], [6.12, 1.96, 31.63], [0.35, 5.06, 31.67], [1.87, 3.45, 31.48], [2.05, 6.27, 31.27], [3.54, 4.69, 31.22], [1.67, 1.56, 31.24], [4.67, 2.82, 30.74], [1.27, 12.03, 30.49], [7.48, 2.2, 30.25], [0.04, 5.08, 29.58], [2.42, 1.53, 29.41], [2.77, 4.42, 28.83], [1.98, 11.89, 28.63], [4.03, 2.6, 28.73], [1.67, 7.13, 28.08], [1.84, 10.03, 28.14], [7.22, 2.3, 28.15], [1.2, 5.26, 28.13], [0.63, 0.52, 27.68], [0.69, 3.68, 27.03], [3.39, 12.31, 27.47], [5.1, 4.57, 44.64], [3.79, 6.94, 44.6], [4.1, 10.11, 44.4], [7.32, 11.53, 43.68], [5.12, 8.34, 43.85], [6.75, 6.75, 43.86], [6.87, 9.55, 43.78], [0.64, 7.98, 43.3], [6.57, 4.81, 43.53], [5.68, 12.28, 42.94], [2.22, 9.12, 42.62], [4.67, 5.51, 42.31], [4.86, 8.44, 41.72], [3.48, 10.93, 41.59], [7.65, 7.83, 41.26], [2.99, 9.11, 40.76], [4.95, 12.13, 40.78], [6.48, 10.53, 40.66], [2.76, 7.23, 40.48], [4.28, 5.62, 40.27], [6.22, 8.67, 40.35], [5.38, 3.75, 39.81], [5.8, 6.8, 39.55], [4.39, 9.32, 39.4], [4.63, 12.26, 38.66], [7.04, 8.61, 38.5], [7.46, 11.66, 38.23], [6.59, 6.73, 37.7], [0.85, 9.79, 37.7], [2.37, 8.17, 37.58], [6.37, 4.86, 37.42], [4.08, 9.41, 37.3], [5.97, 0.13, 37.3], [5.16, 7.54, 36.77], [5.58, 10.59, 36.5], [0.3, 6.94, 36.35], [0.54, 9.87, 35.61], [6.75, 0.05, 35.45], [3.36, 9.27, 35.18], [6.37, 10.51, 34.65], [4.45, 7.41, 34.65], [5.96, 5.79, 34.53], [6.15, 8.64, 34.37], [7.67, 7.03, 34.25], [5.75, 3.92, 34.25], [4.94, 11.33, 33.72], [5.29, 2.04, 33.45], [0.08, 10.73, 33.3], [4.13, 7.49, 32.56], [2.71, 10.01, 32.39], [6.94, 6.91, 32.11], [2.29, 8.16, 31.53], [4.25, 11.2, 31.73], [5.74, 9.59, 31.48], [5.87, 0.11, 31.27], [7.47, 10.76, 31.18], [5.52, 7.73, 31.18], [0.88, 8.94, 30.59], [5.05, 5.83, 30.43], [3.66, 8.31, 30.16], [3.84, 11.33, 29.72], [6.35, 7.66, 29.35], [6.81, 10.77, 29.05], [5.79, 5.76, 28.57], [0.09, 8.82, 28.3], [5.5, 1.11, 28.16], [5.61, 3.86, 28.22], [3.39, 8.43, 27.88], [5.15, 11.49, 28.39], [4.47, 6.58, 27.61], [4.85, 9.94, 27.5], [7.15, 6.04, 27.3]], "relaxed_positions_A": [[5.85, 2.68, 6.56], [3.55, 5.99, 6.61], [2.01, 7.87, 6.81], [0.46, 6.0, 6.62], [2.01, 10.56, 7.15], [3.73, 3.17, 7.48], [0.28, 3.16, 7.48], [4.09, 8.85, 7.78], [7.63, 8.85, 7.77], [5.85, 4.81, 7.86], [3.85, 10.94, 7.89], [0.13, 10.93, 7.88], [0.28, 0.42, 7.86], [3.63, 0.42, 7.88], [0.15, 4.99, 8.05], [5.85, 11.01, 7.59], [3.85, 4.99, 8.04], [5.82, 1.79, 8.71], [2.0, 5.1, 8.78], [3.98, 2.01, 9.26], [2.0, 8.2, 9.37], [0.13, 2.01, 9.27], [4.33, 6.47, 9.49], [7.38, 6.47, 9.5], [0.08, 8.27, 9.59], [4.06, 8.28, 9.6], [2.0, 2.02, 9.58], [0.32, 10.61, 9.67], [3.69, 10.61, 9.68], [7.53, 3.7, 10.0], [4.15, 3.71, 10.01], [5.86, 8.84, 10.01], [7.38, 0.97, 10.83], [5.86, 11.29, 10.9], [4.26, 0.98, 10.85], [5.85, 5.15, 11.17], [1.99, 4.25, 11.2], [3.56, 8.54, 11.56], [2.01, 10.64, 11.6], [0.42, 8.55, 11.57], [1.95, 0.75, 12.33], [3.65, 5.72, 12.46], [0.33, 5.72, 12.47], [4.2, 11.38, 12.72], [7.53, 11.38, 12.73], [5.83, 7.37, 12.79], [3.71, 1.16, 12.8], [7.64, 1.19, 12.83], [0.43, 3.02, 12.92], [3.5, 3.03, 12.95], [7.68, 7.5, 13.1], [5.8, 1.37, 13.12], [3.75, 7.51, 13.14], [5.84, 4.39, 13.62], [1.98, 7.64, 13.75], [4.08, 4.53, 14.23], [2.03, 10.66, 14.25], [0.15, 4.53, 14.27], [4.32, 9.01, 14.42], [7.39, 9.01, 14.45], [0.18, 10.84, 14.54], [4.11, 10.87, 14.57], [1.99, 4.66, 14.58], [0.3, 0.66, 14.64], [3.62, 0.66, 14.65], [7.49, 6.31, 14.9], [4.17, 6.32, 14.91], [5.88, 11.28, 15.04], [7.36, 3.52, 15.8], [5.8, 1.4, 15.81], [4.29, 3.55, 15.82], [5.84, 7.75, 16.16], [1.99, 6.81, 16.19], [3.54, 11.02, 16.53], [1.95, 0.82, 16.54], [0.46, 11.04, 16.55], [1.95, 3.28, 17.31], [3.65, 8.24, 17.44], [0.33, 8.25, 17.45], [4.14, 1.57, 17.7], [7.46, 1.57, 17.71], [5.83, 9.9, 17.77], [3.71, 3.69, 17.78], [7.64, 3.72, 17.81], [0.43, 5.55, 17.9], [3.5, 5.56, 17.93], [7.68, 10.03, 18.08], [5.8, 3.9, 18.1], [3.75, 10.04, 18.13], [5.84, 6.92, 18.6], [1.98, 10.17, 18.73], [4.08, 7.06, 19.21], [1.96, 0.85, 19.23], [0.15, 7.06, 19.25], [4.32, 11.53, 19.4], [7.39, 11.54, 19.43], [0.11, 1.03, 19.52], [4.04, 1.06, 19.55], [1.99, 7.19, 19.56], [0.3, 3.19, 19.63], [3.62, 3.19, 19.63], [7.49, 8.84, 19.89], [4.17, 8.85, 19.89], [5.81, 1.47, 20.02], [7.41, 6.02, 20.78], [5.85, 3.92, 20.77], [4.28, 6.01, 20.77], [5.83, 10.22, 21.18], [1.94, 9.42, 21.27], [3.49, 1.23, 21.49], [1.95, 3.29, 21.47], [0.33, 1.28, 21.51], [1.98, 5.78, 22.32], [3.74, 10.79, 22.38], [0.16, 10.84, 22.48], [4.16, 3.95, 22.62], [7.57, 3.99, 22.8], [5.76, 0.24, 22.78], [3.8, 6.29, 22.71], [0.07, 6.3, 22.77], [0.27, 8.1, 22.95], [3.59, 8.11, 22.83], [7.69, 0.28, 23.1], [5.82, 6.3, 22.95], [3.86, 0.22, 23.06], [5.78, 9.37, 23.96], [1.92, 0.41, 23.44], [3.83, 9.66, 24.32], [2.09, 3.52, 24.75], [7.69, 9.76, 24.49], [4.09, 1.79, 24.44], [7.59, 1.85, 24.51], [0.07, 3.74, 24.62], [4.07, 3.68, 24.41], [1.88, 9.69, 24.22], [0.26, 5.76, 24.62], [3.75, 5.69, 24.54], [7.62, 11.54, 24.95], [3.95, 11.44, 24.85], [5.84, 3.97, 25.18], [7.48, 8.88, 26.17], [5.79, 6.96, 25.43], [3.73, 8.47, 25.73], [2.01, 1.01, 25.67], [1.28, 10.73, 44.66], [7.59, 0.76, 44.63], [0.22, 3.93, 44.42], [3.43, 5.35, 43.7], [1.23, 2.16, 43.87], [2.87, 0.57, 43.88], [2.98, 3.37, 43.8], [4.45, 1.8, 43.32], [2.75, 10.97, 43.55], [1.79, 6.1, 42.96], [6.02, 2.94, 42.64], [0.86, 11.67, 42.33], [0.98, 2.26, 41.74], [7.28, 4.76, 41.61], [3.77, 1.65, 41.28], [6.79, 2.93, 40.78], [1.07, 5.95, 40.81], [2.6, 4.35, 40.68], [6.57, 1.05, 40.5], [0.46, 11.78, 40.29], [2.34, 2.49, 40.37], [1.57, 9.91, 39.84], [1.91, 0.63, 39.57], [0.51, 3.14, 39.42], [0.75, 6.08, 38.68], [3.16, 2.43, 38.52], [3.57, 5.48, 38.25], [2.7, 0.55, 37.72], [4.66, 3.61, 37.73], [6.18, 1.99, 37.6], [2.56, 11.02, 37.44], [0.2, 3.23, 37.32], [2.15, 6.29, 37.33], [1.28, 1.36, 36.79], [1.69, 4.41, 36.52], [4.1, 0.76, 36.37], [4.34, 3.7, 35.63], [2.94, 6.22, 35.47], [7.17, 3.1, 35.2], [2.49, 4.33, 34.67], [0.56, 1.23, 34.68], [2.15, 11.95, 34.55], [2.27, 2.47, 34.39], [3.79, 0.85, 34.27], [1.93, 10.08, 34.27], [1.06, 5.15, 33.74], [1.48, 8.2, 33.47], [3.88, 4.55, 33.32], [0.25, 1.31, 32.58], [6.55, 3.84, 32.44], [3.09, 0.75, 32.18], [6.12, 1.96, 31.64], [0.34, 5.06, 31.68], [1.86, 3.44, 31.51], [2.04, 6.27, 31.28], [3.53, 4.68, 31.22], [1.67, 1.56, 31.26], [4.67, 2.81, 30.75], [1.27, 12.02, 30.51], [7.48, 2.2, 30.26], [0.04, 5.08, 29.59], [2.41, 1.52, 29.43], [2.77, 4.42, 28.87], [1.97, 11.88, 28.64], [4.02, 2.6, 28.74], [1.66, 7.15, 28.11], [1.83, 10.04, 28.15], [7.22, 2.3, 28.16], [1.21, 5.27, 28.15], [0.63, 0.52, 27.69], [0.69, 3.69, 27.06], [3.39, 12.3, 27.48], [5.09, 4.57, 44.66], [3.78, 6.93, 44.63], [4.1, 10.1, 44.42], [7.31, 11.52, 43.7], [5.11, 8.33, 43.87], [6.74, 6.74, 43.88], [6.86, 9.54, 43.8], [0.64, 7.97, 43.32], [6.56, 4.8, 43.55], [5.67, 12.27, 42.96], [2.21, 9.11, 42.64], [4.67, 5.5, 42.33], [4.85, 8.43, 41.74], [3.47, 10.93, 41.61], [7.64, 7.82, 41.28], [2.98, 9.1, 40.78], [4.95, 12.12, 40.81], [6.47, 10.52, 40.68], [2.76, 7.22, 40.5], [4.27, 5.61, 40.29], [6.22, 8.66, 40.37], [5.38, 3.74, 39.84], [5.79, 6.8, 39.57], [4.39, 9.31, 39.42], [4.63, 12.25, 38.68], [7.03, 8.6, 38.52], [7.45, 11.65, 38.25], [6.58, 6.72, 37.72], [0.85, 9.78, 37.73], [2.37, 8.16, 37.6], [6.37, 4.85, 37.44], [4.08, 9.4, 37.32], [5.96, 0.12, 37.33], [5.16, 7.53, 36.79], [5.57, 10.58, 36.52], [0.29, 6.93, 36.37], [0.53, 9.87, 35.63], [6.75, 0.05, 35.47], [3.36, 9.27, 35.2], [6.36, 10.5, 34.67], [4.44, 7.4, 34.68], [5.96, 5.78, 34.55], [6.15, 8.64, 34.39], [7.67, 7.02, 34.27], [5.74, 3.91, 34.27], [4.94, 11.32, 33.74], [5.29, 2.03, 33.47], [0.07, 10.72, 33.32], [4.13, 7.48, 32.58], [2.7, 10.01, 32.42], [6.93, 6.91, 32.14], [2.29, 8.16, 31.55], [4.24, 11.2, 31.74], [5.73, 9.59, 31.5], [5.86, 0.11, 31.28], [7.46, 10.76, 31.18], [5.51, 7.72, 31.19], [0.87, 8.94, 30.61], [5.06, 5.82, 30.45], [3.66, 8.31, 30.19], [3.84, 11.32, 29.72], [6.34, 7.66, 29.37], [6.81, 10.77, 29.07], [5.78, 5.76, 28.58], [0.07, 8.82, 28.28], [5.5, 1.11, 28.17], [5.6, 3.86, 28.23], [3.37, 8.43, 27.85], [5.15, 11.49, 28.39], [4.47, 6.57, 27.62], [4.86, 9.92, 27.52], [7.15, 6.03, 27.32]], "largest_force_eV_per_A": 0.055}, "notes_on_the_results": {"warnings": ["SrNb₂O₆'s bare levels, and so the dipole, are those of its partly filled plane, and may be far from a real surface's. So may the line-up, where the crystals hardly bond.", "The joined cell has rearranged, moving an atom of Sr in SrNb₂O₆ by 1.6 Å, and another search could end elsewhere."]}, "run_times": ["structure search with the learned potential PET-MAD and D3 (288 atoms): 994 s on 16 vCPUs (AMD EPYC).", "r²SCAN+rVV10 potentials and edges of a bulk crystal in our DFT code, 2 runs (12 to 36 atoms): 5 to 17 s each on 16 vCPUs (AMD EPYC).", "HSE06 band edges of a bulk crystal in our DFT code (36 atoms): 12 s on 60 vCPUs (AMD EPYC).", "HSE06 band edges of a bulk crystal in our DFT code (12 atoms): 8 s on 16 vCPUs (AMD EPYC).", "r²SCAN+rVV10 relaxation of a slab in our DFT code, 5 runs (144 to 288 atoms): 147 to 1,083 s each on 16 vCPUs (Intel Xeon).", "r²SCAN+rVV10 single point of a slab in our DFT code, 2 runs (288 atoms): 251 to 255 s each on 60 vCPUs (Intel Xeon).", "r²SCAN+rVV10 single point of a slab in our DFT code, 3 runs (144 atoms): 159 to 181 s each on 16 vCPUs (Intel Xeon)."]}